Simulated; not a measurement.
{"formula": "LaNiGeSi", "space_group": "Cmcm", "property": "Bader charges", "method": {"name": "r²SCAN, with Bader's analysis of the density", "program": "our DFT code", "known_error": "In our tests on over 100 crystals, our DFT code's and VASP's mean charges of an element differed by 0.01 e in the median, and by about 0.3 e at most, in perchlorates, where our DFT code's match a calculation with all the electrons."}, "notes": ["A Bader charge is not an oxidation state: in a salt it's usually smaller, and in an alloy it also counts how the atoms share the space.", "Our own script averages the atoms' charges, and gives any maximum of the density on a bond between two like atoms of a non-metal or metalloid to those atoms.", "Electrons between the atoms, as in an electride, count as an atom's unless the density has a maximum there."], "values": {"mean_charges_e": {"La": 1.49, "Ni": -0.69, "Ge": -0.76, "Si": -0.04}, "mean_basin_volumes_Å3": {"La": 21.0, "Ni": 14.8, "Ge": 22.8, "Si": 15.7}}, "structure": {"cell": {"a": 4.23, "b": 16.888, "c": 4.16}, "sites": [["La", "4c", 0, 0.1098, 0.25], ["Ni", "4c", 0, 0.3137, 0.25], ["Ge", "4c", 0, 0.4561, 0.25], ["Si", "4c", 0, 0.7498, 0.25]], "relaxed_in": "r²SCAN", "starting_structure": "a guess, made by putting other elements into another crystal's structure, and relaxing or resizing it with learned potentials"}, "ground_state": {"method": "r²SCAN", "program": "our DFT code", "energy_above_hull_meV_per_atom": 0, "magnetic_order": "none"}, "run_times": {"this_property": ["Our DFT code, r²SCAN single point with Bader charges (8 atoms, 576 k-points): 28 s on 4 vCPUs (AMD EPYC)."]}}